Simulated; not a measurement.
{"property": "segregation of a dopant, solute or vacancy to a planar fault", "host": "Al3Sc", "host_structure": "L1₂", "fault": "coherent twin boundary on (1 1 1)", "guest": "Ge on a site of Sc", "series": ["Guests on sites of Sc at the coherent twin boundary on (1 1 1) in L1₂ Al3Sc"], "definition": "A segregation energy is that of the cell with the guest at a site, less that with it at the reference, 7.1 Å from the fault's middle. A negative one means that the fault binds the guest. The crystal is mirrored across the boundary.", "method": "r²SCAN in VASP 6.6.1, with plane waves and PAW, in a fixed periodic cell of 168 sites, in which the faults lie 16 Å apart and the guest 10.0 Å from its images. The learned potential PET-MAD, which knows no charge, relaxed 12 starts, with the guest or its neighbours pushed off each site. r²SCAN relaxed every atom, from each ideal site, with no shake to break a start's symmetry. It took the PAW files Sc_sv, Al and Ge_d, and our own optimiser moved the atoms. Any Bader charges are critic2's, on VASP's grid, and any moments are within the PAW spheres. The plane waves had a cutoff of 390 eV, with Gaussian smearing of 0.2 eV, and energies are taken to zero width. It was relaxed on 3×3×1 k-points, and its energy is on 7×7×2. Each final structure was run with and without spin, on the coarser mesh, and the lower state kept. PBEsol and RPBE repeated the main sites as single points on r²SCAN's structures, at 390 and 390 eV. The structures were scaled by 0.997 for PBEsol and 1.012 for RPBE, which brings the pure host to that functional's own volume. There is no spin–orbit coupling, and no vibration or temperature. Neighbours are listed out to 3.52 Å, or to 1.22 times the nearest one's distance if that is more. The clean fault's and the perfect crystal's values are from smaller cells, with their own meshes and cutoffs. As the guest left the centre of a far site, it was also pushed that way at each site where it had stayed at the centre, and relaxed again.", "known_errors": "These segregation energies haven't been checked against measurements. Wider or longer cells, or denser k-meshes, moved the energies of ten substitutional solutes in nonmagnetic elemental metals by 0.005 eV (5%) on average, and at most by 0.02. Larger cells weren't tried in compounds. A search with three times the starts and no symmetry changed one of 13 cases drawn at random, none of them an interstitial, by over 0.01 eV. That was Ni in TiN, by 0.06, which can leave its site in several directions. A metal's expansion is an estimate, corrected by the finer mesh's stress and a guessed stiffness, and can differ by 0.05 Å from its relaxed structure's. Any checks and tests that are quoted were made in another program, our DFT code, on like cells. On six nonmagnetic solutes in metals, the two programs' segregation energies differed on average by 0.005 eV (6%) in r²SCAN, and 0.006 (9%) in PBEsol and RPBE.", "doubts": ["Some of these results are doubtful; see the notes after them."], "segregation_energy_on_the_site_nearest_the_fault's_middle_eV": {"r2SCAN": -0.169, "PBEsol": -0.145, "RPBE": -0.126}, "agreement": "The methods agree on the sign. They span 0.043, or 29% of their mean size.", "sites": [{"height_ang": 0.0, "segregation_energy_eV": {"r2SCAN": -0.169, "PBEsol": -0.145, "RPBE": -0.126}, "r2SCAN": {"without_the_guest": {"neighbours_ang": "6 Al at 2.877, 6 Al at 2.891"}, "neighbours_ang": "6 Al at 2.832, 6 Al at 2.854", "move_off_the_site_ang": 0.0, "bader_charge_e": -0.9, "segregation_on_the_coarser_mesh_eV": -0.124}}, {"height_ang": -2.33, "segregation_energy_eV": {"r2SCAN": -0.151, "PBEsol": -0.162, "RPBE": -0.139}, "r2SCAN": {"without_the_guest": {"neighbours_ang": "6 Al at 2.889, 3 Al at 2.898, 3 Al at 2.913"}, "neighbours_ang": "3 Al at 2.748, 6 Al at 2.860, 3 Al at 2.981", "move_off_the_site_ang": 0.18, "bader_charge_e": -1.0, "segregation_on_the_coarser_mesh_eV": -0.155}}, {"height_ang": -4.69, "segregation_energy_eV": {"r2SCAN": 0.032}, "r2SCAN": {"without_the_guest": {"neighbours_ang": "3 Al at 2.878, 6 Al at 2.889, 3 Al at 2.896"}, "neighbours_ang": "3 Al at 2.804, 6 Al at 2.851, 3 Al at 2.900", "move_off_the_site_ang": 0.06, "bader_charge_e": -0.8, "segregation_on_the_coarser_mesh_eV": 0.025}}, {"height_ang": -7.06, "role": "the reference", "stands_at_eV": 0.0, "r2SCAN": {"without_the_guest": {"neighbours_ang": "9 Al at 2.888, 3 Al at 2.892"}, "neighbours_ang": "3 Al at 2.725, 6 Al at 2.855, 3 Al at 3.010", "move_off_the_site_ang": 0.21, "bader_charge_e": -1.0}}], "change_in_the_fault's_energy_for_each_percent_of_those_sites_mJ_per_m2": {"about": "It's an estimate for dilute guests spread at random, with no segregation. One part sums the energies on the 3 atomic planes of Sc nearest the fault, and is uncertain by about 0.5, from the reference alone. The other is from the fault's own stress, as each per cent changes the lattice by +0.008%, taken as alike along all axes.", "r2SCAN": -2.8, "its_parts": {"from_the_sites": -2.6, "from_the_lattice": -0.1}}, "relaxation_volume_at_the_reference_from_the_cell's_pressure_r2SCAN_ang3": 1.6, "clean_fault_r2SCAN": {"energy_mJ_per_m2": 70.6, "expansion_along_the_normal_ang": -0.05, "volume_for_each_site_ang3": 17.01}, "perfect_crystal_r2SCAN": {"space_group": "Pm-3m (221)", "unstrained_cell_to_which_the_indices_refer": {"a_ang": 4.086, "b_ang": 4.086, "c_ang": 4.086, "alpha": 90.0, "beta": 90.0, "gamma": 90.0}, "bulk_modulus_at_fixed_shape_and_sites_GPa": 94}, "structures_r2SCAN": {"about": "The atoms are those nearest the guest, in Å from it, with z along the fault's normal.", "cell_ang": [[8.668, -5.004, 0.0], [0.0, 10.009, 0.0], [0.0, 0.0, 32.944]], "at_a_height_of_0.0_ang": ["Ge 0.000 0.000 0.000", "Al -1.424 -0.822 -2.306", "Al 0.000 1.645 -2.306", "Al 1.424 -0.822 -2.306", "Al 1.424 -0.822 2.306", "Al 0.000 1.645 2.306", "Al -1.424 -0.822 2.306", "Al 1.377 2.499 0.000", "Al 2.853 -0.057 0.000", "Al -1.476 -2.442 0.000", "Al 1.476 -2.442 0.000", "Al -2.853 -0.057 0.000", "Al -1.377 2.499 0.000", "Sc 2.923 1.688 -2.332", "Sc 2.923 1.688 2.332", "Sc 0.000 -3.375 -2.332", "Sc 0.000 -3.375 2.332", "Sc -2.923 1.688 -2.332", "Sc -2.923 1.688 2.332", "Al -4.216 -2.434 0.000", "Al 0.000 4.869 0.000", "Al 4.216 -2.434 0.000", "Al 1.448 0.836 -4.684", "Al 0.000 -1.672 -4.684", "Al -1.448 0.836 -4.684", "Al -1.448 0.836 4.684", "Al 0.000 -1.672 4.684", "Al 1.448 0.836 4.684", "Al 4.324 -0.823 -2.338", "Al -2.875 -3.333 -2.338"], "at_the_reference": ["Ge 0.000 0.000 0.000", "Al 1.449 0.836 2.151", "Al 0.000 -1.673 2.151", "Al -1.449 0.836 2.151", "Al 2.847 -0.001 -0.216", "Al 1.423 2.466 -0.216", "Al 1.424 -2.465 -0.216", "Al -1.424 -2.465 -0.216", "Al -1.423 2.466 -0.216", "Al -2.847 -0.001 -0.216", "Al -1.415 -0.817 -2.528", "Al 0.000 1.634 -2.528", "Al 1.415 -0.817 -2.528", "Sc -2.919 -1.685 2.168", "Sc 2.919 -1.685 2.168", "Sc 0.000 3.371 2.168", "Sc 2.919 1.685 -2.583", "Sc 0.000 -3.370 -2.583", "Sc -2.919 1.685 -2.583", "Al -1.446 -0.835 4.498", "Al 0.000 1.670 4.498", "Al 1.446 -0.835 4.498", "Al -1.451 -4.163 2.148", "Al -2.880 3.338 2.148", "Al 4.331 0.825 2.148", "Al -4.331 0.825 2.148", "Al 2.880 3.338 2.148", "Al 1.451 -4.163 2.148", "Al 4.332 2.501 -0.210", "Al 0.000 -5.002 -0.210"]}, "notes_on_the_results": {"doubts": ["The two farthest sites differ by 0.032 eV, or 19% of the largest energy near the fault, so the reference is that uncertain."]}, "run_times": ["r²SCAN relaxation of the perfect crystal, in VASP (4 atoms): 449 s on 16 vCPUs (AMD EPYC).", "a search of a boundary's structures on the learned potential PET-MAD (56 atoms): 53 s on 16 vCPUs (AMD EPYC).", "r²SCAN relaxation of a fault, with single points of it and of the perfect crystal, in VASP (56 atoms): 11,438 s on 32 vCPUs (AMD EPYC).", "a search of a guest's sites and forms on the learned potential PET-MAD (168 atoms): 57 s on 16 vCPUs (AMD EPYC).", "r²SCAN runs of the wide cell without a guest, in VASP, 2 runs (168 atoms): 2,341 to 6,261 s each on 32 vCPUs (AMD EPYC, Intel Xeon).", "r²SCAN relaxation and single point of a guest at one site, in VASP, 5 runs (168 atoms): 5,951 to 9,623 s each on 32 vCPUs (AMD EPYC).", "PBEsol search for the perfect crystal's volume, in VASP (4 atoms): 79 s on 16 vCPUs (AMD EPYC).", "PBEsol single points on r²SCAN's structures, in VASP, 3 runs (168 atoms): 1,936 to 4,926 s each on 32 vCPUs (AMD EPYC).", "RPBE search for the perfect crystal's volume, in VASP (4 atoms): 104 s on 16 vCPUs (AMD EPYC).", "RPBE single points on r²SCAN's structures, in VASP, 3 runs (168 atoms): 3,924 to 5,404 s each on 32 vCPUs (AMD EPYC)."]}